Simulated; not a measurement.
{"material": "P6₃/mcm Zr₅Si₃(10-10) on F-43m ZnS(110)", "family": "metals on semiconductors and insulators", "design": {"substrate": "ZnS", "film": "Zr5Si3", "fit": 1}, "method": "One abrupt interface between two stoichiometric slabs in vacuum, at 0 K, with the film strained to the substrate. Indices are on the axes of each space group's standard setting. Each crystal was relaxed beforehand in r²SCAN+rVV10 in VASP. The learned potential PET-MAD ranked its faces and endings, and with D3 chose the arrangement, and but for magnetic metals and some other magnets set the film's thinning and inner displacements and each slab's far face, which DFT holds as they are. r²SCAN+rVV10 in our DFT code (PAW, 480 eV, dipole correction) relaxed up to 6 Å on each side of the interface, and the same atoms of each slab alone, for up to three pairs of endings. The values are those of the pair with the highest work of separation less the cost of its two cuts, which is the potential's less what the bare slabs gain in DFT. Band edges are those of the unstrained bulk crystals in HSE06, plus any spin–orbit shift from r²SCAN in VASP, lined up by the atoms' potentials in each slab's middle, and followed to the interface along any field there.", "check_against_measurements": {"summary": "The barriers were compared with published measurements on 249 pairs, whatever face was measured and with a pair's two barriers related by its measured gap, and were 0.45 eV off for electrons and 0.53 for holes (root mean square), with the largest misses on wide gaps. Their differences between two substrates under one metal beat predicting none, though for electrons only narrowly without the gaps of over 5 eV, but those between two metals on one substrate didn't: they were 0.44 eV off against 0.38, though 70% of those measured at 0.2 eV or more had the right sign. The works were compared with those of 62 pairs, mostly from liquid drops on ceramics or glass and then raised by 28% (the median by which the solid metals' calculated surface energies exceed their liquids' measured surface tensions), and were 0.76 J/m² too high on average, most of all on nitrides, SiC and diamond, and their differences were worse than predicting none (1.04 against 0.54 J/m²). The dipole is unchecked. Where two metals' barriers were calculated to differ by 0.65 eV or more, the measured difference was typically a third of that, so a ranking of metals is the calculation's, and may not hold in real contacts. The 25 electron barriers that were calculated at 0.6 eV or less, with 1.5 eV or more for holes, were 0.5 eV too low on average. About a fifth of the library was added after this comparison: most of its magnets, ordered alloys and semimetals, every crystal of over 24 atoms, and those with Pr, Nd or a noble gas. Eleven electron barriers with those metals, seven of them Cr's, were then 0.77 eV off, or 0.43 without Cr on BN, which was 2.2 eV too low. Three more were stopped unfinished.", "properties": {"electron barrier": {"bar": "missed, with an error in a change of substrate of 0.63 eV, against a bar of 0.40 and 1.31 for predicting no change", "least_change_taken_as_resolved": "0.65 eV"}, "hole barrier": {"bar": "missed, with an error in a change of substrate of 0.80 eV, against a bar of 0.40 and 1.71 for predicting no change", "least_change_taken_as_resolved": "0.8 eV"}}, "failed": {"a barrier's change between two metals on one substrate": "an error of 0.44 eV, against a bar of 0.40 and 0.38 for predicting no change", "work of separation": "an error in a change of 1.04 J/m², against a bar of 0.45 and 0.54 for predicting no change"}}, "known_limit": "Against measurements of liquid metals on crystals with a gap, this method's works of separation did worse than predicting no change. They are those of ideal, clean faces, and can be many times the measured ones, above all on diamond, SiC and nitrides. Our DFT code often warns that a k-mesh, which is shifted off Γ, lacks the crystal's symmetry. For 107 bulk crystals with that warning, the HSE06 gaps were within 0.1 eV of VASP's. Its effect on the slabs is untested.", "warnings": ["Nothing tests how far the two crystals would react in time, or whether this interface could be grown. Other faces, endings or oxygen contents can give very different values."], "substrate": {"formula": "ZnS", "space_group": "F-43m", "lattice_lengths_A": [5.37, 5.37, 5.37], "face": "(110)", "cells_in_the_ending": 1, "outer_planes_before_relaxing": "ZnS, ZnS at 1.9 Å", "on_the_relaxed_bare_face": "each element's outermost atom lies at a depth of 0.0 Å for S and 0.6 Å for Zn", "hse06_gap_eV": 3.4, "r2scan_rvv10_gap_without_spin_orbit_coupling_eV": 2.7, "spin_orbit_coupling_included": true, "bare_ionisation_energy_eV": 6.79, "bare_electron_affinity_eV": 3.39}, "film": {"formula": "Zr5Si3", "space_group": "P6_3/mcm", "lattice_lengths_A": [7.985, 7.985, 5.552], "face": "(10-10)", "cells_in_the_ending": 1, "outer_planes_before_relaxing": "Zr₂, Zr₂ at 0.5 Å, Si₂ at 0.9 Å, Si₂ at 2.5 Å", "on_the_relaxed_bare_face": "each element's outermost atom lies at a depth of 0.0 Å for Zr and 0.9 Å for Si", "note": "The lattice lengths are the unstrained crystal's, and the bare levels the strained film's.", "bare_work_function_eV": 4.07}, "fit": "1 cell of Zr₅Si₃(10-10) on 2 of ZnS(110), with [0001] along [001], in 40.8 Å² and 72 atoms; the film is strained by −3.3% and −4.9% in the plane and +2.5% along its normal", "values": {"electron_barrier_eV": 1.03, "hole_barrier_eV": 2.37, "work_of_separation_J_per_m2": 2.34, "shortest_distance_across_A": 2.56, "interface_dipole_eV": -0.35}, "standard_errors": {}, "definitions": {"electron_barrier_eV": "The substrate's conduction edge less the Fermi level.", "hole_barrier_eV": "The Fermi level less the substrate's valence edge.", "work_of_separation_J_per_m2": "The energy to part the interface into two relaxed slabs, with the film still strained.", "shortest_distance_across_A": "The shortest distance between an atom of the substrate and one of the film.", "interface_dipole_eV": "How far joining raises the film's levels against the substrate's, from where a common vacuum level puts them."}, "search": ["the learned potential PET-MAD, with D3's dispersion, relaxed 30 placings of 3 pairs of endings, and has a work of separation of 2.38 J/m² for this one", "ZnS ends, before relaxing and in one cell of its face, in ZnS, ZnS at 1.9 Å", "Zr₅Si₃ ends, before relaxing and in one cell of its face, in Zr₂, Zr₂ at 0.5 Å, Si₂ at 0.9 Å, Si₂ at 2.5 Å"], "other_endings": ["in the same DFT with Zr₅Si₃ ending in Si₂, Zr₂ at 0.4 Å, Zr₂ at 0.9 Å, Zr₂Si₂ at 2.7 Å, which ranks 1.03 J/m² behind: electron barrier 1.50 eV, hole barrier 1.91 eV, dipole −0.40 eV and work of separation 1.20 J/m², with a bare work function of 4.48 eV for Zr₅Si₃ and Si–Zn nearest across (its joined cell's furthest atom, of Zr, moved 0.54 Å)", "in the same DFT with Zr₅Si₃ ending in Zr₂Si₂, Zr₂ at 1.8 Å, Zr₂ at 2.3 Å, Si₂ at 2.7 Å, which ranks 1.07 J/m² behind: electron barrier 1.66 eV, hole barrier 1.74 eV, dipole −1.36 eV and work of separation 1.29 J/m², with a bare work function of 3.69 eV for Zr₅Si₃ and Si–Zn nearest across (its joined cell's furthest atom, of Zn, moved 0.64 Å)"], "bonding": "shortest distance across 2.56 Å (Zr–S, the film's atom first); contacts within 1.17 times their covalent radii and 0.7 Å of both atoms' shortest: Zr–S 12.3 per nm² at 2.56–2.73 Å, Si–Zn 2.5 per nm² at 2.65 Å, Zr–Zn 19.6 per nm² at 2.84–3.26 Å", "structure": {"cell_A": [[0.0, 5.37, 0.0], [-7.595, 0.0, 0.0], [0.0, 0.0, 44.8]], "symbols": "Zn S Zn S Zn S Zn S Zn S Zn S Zn S Zn S Zn S Zn S Zn S Zn S Zn S Zn S Zn S Zn S Zn S Zn S Zn S Zn S Zr Zr Si Si Zr Zr Zr Zr Si Si Si Si Zr Zr Zr Zr Zr Zr Si Si Zr Zr Zr Zr Si Si Si Si Zr Zr Zr Zr", "substrate_atoms": 40, "positions_from_the_learned_potential_A": [[-1.9, 3.07, 7.27], [-0.0, 4.12, 6.7], [-3.8, 5.37, 8.64], [-1.9, 1.34, 8.75], [-1.9, 2.7, 10.65], [-3.8, 4.05, 10.6], [-0.0, 5.37, 12.52], [-1.9, 1.34, 12.52], [-1.9, 2.69, 14.42], [-0.0, 4.03, 14.42], [-3.8, 0.0, 16.32], [-1.9, 1.34, 16.32], [-1.9, 2.69, 18.22], [-3.8, 4.03, 18.22], [-3.83, 5.37, 20.12], [-1.9, 1.3, 20.11], [-1.94, 2.72, 21.89], [-3.79, 4.08, 22.04], [-3.6, 4.86, 24.32], [-2.17, 2.05, 24.14], [-5.7, 3.07, 7.27], [-3.8, 4.12, 6.7], [-7.59, 5.37, 8.64], [-5.7, 1.34, 8.75], [-5.7, 2.7, 10.65], [-7.59, 4.05, 10.6], [-3.8, 5.37, 12.52], [-5.7, 1.34, 12.52], [-5.7, 2.69, 14.42], [-3.8, 4.03, 14.42], [0.0, 0.0, 16.32], [-5.7, 1.34, 16.32], [-5.7, 2.69, 18.22], [0.0, 4.03, 18.22], [-7.56, 0.02, 20.09], [-5.69, 1.38, 20.14], [-5.64, 2.65, 22.1], [-7.58, 3.97, 21.93], [-0.67, 4.94, 23.88], [-5.54, 1.06, 23.85], [-3.42, 4.92, 38.02], [-7.15, 2.24, 38.02], [-0.7, 4.92, 38.09], [-2.28, 2.23, 38.1], [-6.27, 4.92, 36.35], [-4.3, 2.24, 36.35], [-1.49, 0.89, 35.77], [-1.48, 3.58, 35.77], [-6.74, 2.24, 35.37], [-3.82, 4.92, 35.37], [-0.02, 4.92, 33.82], [-2.95, 2.24, 33.81], [-5.28, 0.9, 33.39], [-5.28, 3.58, 33.39], [-0.5, 2.24, 32.88], [-2.46, 4.92, 32.87], [-7.27, 4.92, 31.06], [-3.29, 2.23, 31.06], [-4.47, 4.92, 31.06], [-6.09, 2.24, 31.06], [-2.46, 4.91, 29.25], [-0.53, 2.24, 29.28], [-5.3, 0.9, 28.75], [-5.29, 3.58, 28.75], [-2.96, 2.22, 28.24], [-0.03, 4.91, 28.27], [-3.81, 4.93, 26.86], [-6.78, 2.26, 26.83], [-1.49, 0.86, 26.28], [-1.5, 3.56, 26.23], [-4.32, 2.26, 25.79], [-6.24, 4.97, 25.86]], "relaxed_positions_A": [[-1.9, 3.07, 7.27], [-0.0, 4.12, 6.7], [-3.8, 5.37, 8.64], [-1.9, 1.34, 8.75], [-1.9, 2.7, 10.65], [-3.8, 4.05, 10.6], [0.0, 5.37, 12.52], [-1.9, 1.34, 12.52], [-1.9, 2.69, 14.42], [0.0, 4.03, 14.42], [-3.8, 0.0, 16.32], [-1.9, 1.34, 16.32], [-1.9, 2.69, 18.22], [-3.8, 4.03, 18.22], [-3.85, 5.37, 20.12], [-1.91, 1.3, 20.1], [-1.96, 2.72, 21.89], [-3.81, 4.07, 22.02], [-3.59, 4.93, 24.29], [-2.22, 1.95, 24.13], [-5.7, 3.07, 7.27], [-3.8, 4.12, 6.7], [-7.59, 5.37, 8.64], [-5.7, 1.34, 8.75], [-5.7, 2.7, 10.65], [-7.59, 4.05, 10.6], [-3.8, 5.37, 12.52], [-5.7, 1.34, 12.52], [-5.7, 2.69, 14.42], [-3.8, 4.03, 14.42], [0.0, 0.0, 16.32], [-5.7, 1.34, 16.32], [-5.7, 2.69, 18.22], [0.0, 4.03, 18.22], [-7.58, 0.0, 20.11], [-5.71, 1.37, 20.13], [-5.66, 2.64, 22.11], [-7.61, 3.98, 21.96], [-0.64, 5.05, 23.89], [-5.59, 1.08, 23.87], [-3.41, 4.95, 38.08], [-7.14, 2.27, 38.08], [-0.68, 4.95, 38.15], [-2.26, 2.26, 38.15], [-6.26, 4.95, 36.41], [-4.28, 2.27, 36.41], [-1.47, 0.92, 35.83], [-1.47, 3.61, 35.83], [-6.73, 2.26, 35.43], [-3.81, 4.95, 35.42], [-0.0, 4.95, 33.87], [-2.94, 2.27, 33.87], [-5.27, 0.92, 33.45], [-5.27, 3.61, 33.45], [-0.49, 2.27, 32.93], [-2.45, 4.95, 32.93], [-7.26, 4.95, 31.11], [-3.28, 2.26, 31.11], [-4.46, 4.95, 31.11], [-6.08, 2.27, 31.11], [-2.42, 4.94, 29.36], [-0.5, 2.24, 29.34], [-5.28, 0.93, 28.79], [-5.23, 3.61, 28.79], [-2.92, 2.24, 28.31], [0.0, 4.89, 28.32], [-3.75, 4.96, 26.93], [-6.76, 2.34, 26.89], [-1.45, 0.88, 26.33], [-1.49, 3.58, 26.2], [-4.29, 2.32, 25.87], [-6.21, 5.0, 25.89]], "largest_force_eV_per_A": 0.034}, "run_times": ["structure search with the learned potential PET-MAD and D3 (72 atoms): 173 s on 16 vCPUs (AMD EPYC).", "r²SCAN+rVV10 potentials and edges of a bulk crystal in our DFT code (2 atoms): 4 s on 16 vCPUs (AMD EPYC).", "HSE06 band edges of a bulk crystal in our DFT code (2 atoms): 9 s on 16 vCPUs (Intel Xeon).", "r²SCAN+rVV10 relaxation of a slab in our DFT code, 7 runs (32 to 72 atoms): 20 to 201 s each on 16 vCPUs (AMD EPYC).", "r²SCAN+rVV10 single point of a slab in our DFT code, 7 runs (32 to 72 atoms): 19 to 208 s each on 16 vCPUs (AMD EPYC)."]}